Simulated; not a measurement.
{"material": "P-3m1 Ge₂Sb₂Te₅(0001) on Fm-3m LaP(100)", "family": "junctions of semiconductors and insulators", "design": {"substrate": "LaP", "film": "Ge2Sb2Te5", "fit": 1}, "method": "One abrupt interface between two stoichiometric slabs in vacuum, at 0 K, with the film strained to the substrate. Indices are on the axes of each space group's standard setting. Each crystal was relaxed beforehand in r²SCAN+rVV10 in VASP. The learned potential PET-MAD ranked its faces and endings, and with D3 chose the arrangement, and but for magnetic metals and some other magnets set the film's thinning and inner displacements and each slab's far face, which DFT holds as they are. r²SCAN+rVV10 in our DFT code (PAW, 480 eV, dipole correction) relaxed up to 6 Å on each side of the interface, and the same atoms of each slab alone, for up to three pairs of endings. The values are those of the pair with the highest work of separation less the cost of its two cuts, which is the potential's less what the bare slabs gain in DFT. Band edges are those of the unstrained bulk crystals in HSE06, plus any spin–orbit shift from r²SCAN in VASP, lined up by the atoms' potentials in each slab's middle, and followed to the interface along any field there.", "check_against_measurements": {"summary": "The valence offsets were compared with published measurements on 103 pairs, whatever face was measured, and the conduction offsets on 40, many of them derived from measured gaps. They were 0.91 and 0.93 eV off (root mean square). Half of the valence offsets were within 0.38 eV, but 19 missed by over 1 eV, and the worst by 3.9 eV. Sorted afterwards, those with a face that is said to be made neutral by a partly filled plane, or with a warning of a field, did no better than predicting no change, and those with a gap of over 6 eV were about 1.2 eV off. The work and the dipole are unchecked. About a fifth of the library was added after this comparison: most of its magnets, ordered alloys and semimetals, every crystal of over 24 atoms, and those with Pr, Nd or a noble gas.", "properties": {"valence offset": {"bar": "missed, with a mean error in a change of 0.92 eV, against a bar of 0.35 and 1.76 for predicting no change", "least_change_taken_as_resolved": "0.95 eV"}, "conduction offset": {"bar": "missed, with a mean error in a change of 0.70 eV, against a bar of 0.35 and 1.42 for predicting no change", "least_change_taken_as_resolved": "0.95 eV"}}}, "known_limit": "Our DFT code often warns that a k-mesh, which is shifted off Γ, lacks the crystal's symmetry. For 107 bulk crystals with that warning, the HSE06 gaps were within 0.1 eV of VASP's. Its effect on the slabs is untested.", "warnings": ["Spin–orbit coupling may close or invert Ge₂Sb₂Te₅'s gap, which these edges don't allow for, so they may be out by a few tenths of an eV.", "Ge₂Sb₂Te₅ is a small ordered cell, which stands for a crystal whose mixed atoms are usually disordered. Its gap and band edges may differ from a random one's by a few tenths of an eV.", "Nothing tests how far the two crystals would react in time, or whether this interface could be grown. Other faces, endings or oxygen contents can give very different values."], "caution": "Some of these results are doubtful; see the notes after them.", "substrate": {"formula": "LaP", "space_group": "Fm-3m", "lattice_lengths_A": [6.05, 6.05, 6.05], "face": "(100)", "cells_in_the_ending": 1, "outer_planes_before_relaxing": "LaP, LaP at 3.0 Å", "on_the_relaxed_bare_face": "each element's outermost atom lies at a depth of 0.0 Å for P and 0.0 Å for La", "hse06_gap_eV": 0.07, "r2scan_rvv10_gap_without_spin_orbit_coupling_eV": 0.05, "spin_orbit_coupling_included": true, "bare_ionisation_energy_eV": 3.97, "bare_electron_affinity_eV": 3.9}, "film": {"formula": "Ge2Sb2Te5", "space_group": "P-3m1", "lattice_lengths_A": [4.243, 4.243, 17.33], "face": "(0001)", "cells_in_the_ending": 1, "outer_planes_before_relaxing": "Te, Sb at 1.7 Å", "on_the_relaxed_bare_face": "each element's outermost atom lies at a depth of 0.0 Å for Te, 1.7 Å for Sb and 5.4 Å for Ge", "note": "The lattice lengths are the unstrained crystal's, and the bare levels the strained film's.", "hse06_gap_eV": 0.33, "r2scan_rvv10_gap_without_spin_orbit_coupling_eV": 0.37, "spin_orbit_coupling_included": true, "bare_ionisation_energy_eV": 4.63, "bare_electron_affinity_eV": 4.29}, "fit": "6 cells of Ge₂Sb₂Te₅(0001) on 5 of LaP(100), with [11-20] along [011], in 91.5 Å² and 188 atoms; the film is strained by +0.8% and −3.0% in the plane and +1.3% along its normal", "values": {"valence_offset_eV": -0.19, "conduction_offset_eV": 0.07, "work_of_separation_J_per_m2": 0.5, "shortest_distance_across_A": 3.34, "interface_dipole_eV": 0.46, "alignment": "between types I and II, as the two conduction edges are nearly level"}, "standard_errors": {}, "definitions": {"valence_offset_eV": "The film's valence edge less the substrate's.", "conduction_offset_eV": "The film's conduction edge less the substrate's.", "work_of_separation_J_per_m2": "The energy to part the interface into two relaxed slabs, with the film still strained.", "shortest_distance_across_A": "The shortest distance between an atom of the substrate and one of the film.", "interface_dipole_eV": "How far joining raises the film's levels against the substrate's, from where a common vacuum level puts them."}, "search": ["the learned potential PET-MAD, with D3's dispersion, relaxed 32 placings, and has a work of separation of 0.59 J/m² for this one", "LaP ends, before relaxing and in one cell of its face, in LaP, LaP at 3.0 Å", "Ge₂Sb₂Te₅ ends, before relaxing and in one cell of its face, in Te, Sb at 1.7 Å"], "other_endings": [], "bonding": "shortest distance across 3.34 Å (Te–P, the film's atom first); contacts within 1.17 times their covalent radii and 0.7 Å of both atoms' shortest: Te–La 7.7 per nm² at 3.39–3.89 Å", "structure": {"cell_A": [[4.278, 0.0, 0.0], [0.0, 21.389, 0.0], [0.0, 0.0, 69.12]], "symbols": "La P La P La P La P La P La P La P La P La P La P La P La P La P La P La P La P La P La P La P La P La P La P La P La P La P La P La P La P La P La P La P La P La P La P La P La P La P La P La P La P Te Sb Te Ge Te Ge Te Sb Te Te Sb Te Ge Te Ge Te Sb Te Te Sb Te Ge Te Ge Te Sb Te Te Sb Te Ge Te Ge Te Sb Te Te Sb Te Ge Te Ge Te Sb Te Te Sb Te Ge Te Ge Te Sb Te Te Sb Te Ge Te Ge Te Sb Te Te Sb Te Ge Te Ge Te Sb Te Te Sb Te Ge Te Ge Te Sb Te Te Sb Te Ge Te Ge Te Sb Te Te Sb Te Ge Te Ge Te Sb Te Te Sb Te Ge Te Ge Te Sb Te", "substrate_atoms": 80, "positions_from_the_learned_potential_A": [[2.14, 2.15, 6.56], [4.28, 0.01, 6.51], [0.0, 0.01, 9.5], [2.13, 2.14, 9.47], [2.14, 2.14, 12.48], [0.0, 0.0, 12.48], [0.0, 0.0, 15.51], [2.14, 2.14, 15.51], [2.14, 2.14, 18.53], [0.0, 0.0, 18.53], [0.0, 0.0, 21.56], [2.14, 2.14, 21.56], [2.14, 2.12, 24.56], [4.28, 21.38, 24.59], [0.02, 21.37, 27.62], [2.09, 2.14, 27.45], [2.14, 6.43, 6.56], [4.28, 4.29, 6.51], [0.0, 4.29, 9.5], [2.13, 6.42, 9.47], [2.14, 6.42, 12.48], [0.0, 4.28, 12.48], [0.0, 4.28, 15.51], [2.14, 6.42, 15.51], [2.14, 6.42, 18.53], [0.0, 4.28, 18.53], [0.0, 4.28, 21.56], [2.14, 6.42, 21.56], [2.14, 6.41, 24.55], [4.28, 4.27, 24.56], [4.26, 4.26, 27.54], [2.15, 6.41, 27.45], [2.14, 10.71, 6.56], [4.28, 8.56, 6.51], [0.0, 8.56, 9.5], [2.13, 10.7, 9.47], [2.14, 10.69, 12.48], [4.28, 8.56, 12.48], [4.28, 8.56, 15.51], [2.14, 10.69, 15.51], [2.14, 10.69, 18.53], [4.28, 8.56, 18.53], [4.28, 8.56, 21.56], [2.14, 10.69, 21.56], [2.14, 10.69, 24.55], [4.27, 8.55, 24.55], [0.03, 8.54, 27.53], [2.16, 10.67, 27.45], [2.14, 14.98, 6.56], [4.28, 12.84, 6.51], [0.0, 12.84, 9.5], [2.13, 14.98, 9.47], [2.14, 14.97, 12.48], [0.0, 12.83, 12.48], [0.0, 12.83, 15.51], [2.14, 14.97, 15.51], [2.14, 14.97, 18.53], [0.0, 12.83, 18.53], [0.0, 12.83, 21.56], [2.14, 14.97, 21.56], [2.14, 14.97, 24.55], [4.27, 12.83, 24.56], [4.25, 12.82, 27.54], [2.07, 14.94, 27.44], [2.14, 19.26, 6.56], [4.28, 17.12, 6.51], [0.0, 17.12, 9.5], [2.13, 19.25, 9.47], [2.14, 19.25, 12.48], [0.0, 17.11, 12.48], [0.0, 17.11, 15.51], [2.14, 19.25, 15.51], [2.14, 19.25, 18.53], [0.0, 17.11, 18.53], [0.0, 17.11, 21.56], [2.14, 19.25, 21.56], [2.14, 19.24, 24.56], [4.28, 17.11, 24.59], [0.02, 17.1, 27.62], [2.22, 19.24, 27.45], [3.12, 20.55, 62.61], [0.97, 0.32, 60.89], [0.98, 19.29, 58.85], [3.1, 20.44, 57.18], [0.98, 0.23, 55.44], [0.96, 19.24, 53.7], [3.12, 20.42, 52.02], [0.97, 0.21, 49.96], [0.98, 19.2, 48.24], [3.12, 20.48, 45.08], [0.96, 0.26, 43.36], [0.98, 19.26, 41.3], [3.1, 20.44, 39.62], [0.98, 0.23, 37.88], [0.96, 19.24, 36.14], [3.17, 20.38, 34.49], [0.89, 0.11, 32.44], [0.89, 19.08, 30.6], [0.98, 16.98, 62.61], [3.11, 18.14, 60.89], [3.12, 15.73, 58.85], [0.96, 16.88, 57.18], [3.12, 18.05, 55.44], [3.1, 15.68, 53.7], [0.98, 16.85, 52.02], [3.1, 18.04, 49.96], [3.12, 15.63, 48.24], [0.98, 16.91, 45.08], [3.1, 18.08, 43.36], [3.12, 15.7, 41.3], [0.96, 16.88, 39.62], [3.12, 18.05, 37.88], [3.1, 15.68, 36.14], [0.92, 16.85, 34.49], [3.17, 17.97, 32.41], [3.19, 15.58, 30.64], [3.12, 13.42, 62.61], [0.97, 14.58, 60.89], [0.98, 12.16, 58.85], [3.1, 13.31, 57.18], [0.98, 14.49, 55.44], [0.96, 12.12, 53.7], [3.12, 13.29, 52.02], [0.97, 14.47, 49.96], [0.98, 12.07, 48.24], [3.12, 13.35, 45.08], [0.96, 14.52, 43.36], [0.98, 12.13, 41.3], [3.1, 13.31, 39.62], [0.98, 14.49, 37.88], [0.96, 12.12, 36.14], [3.17, 13.28, 34.44], [0.93, 14.45, 32.45], [0.99, 12.06, 30.7], [0.98, 9.85, 62.61], [3.11, 11.01, 60.89], [3.12, 8.6, 58.85], [0.96, 9.75, 57.18], [3.12, 10.92, 55.44], [3.1, 8.55, 53.7], [0.98, 9.72, 52.02], [3.1, 10.91, 49.96], [3.12, 8.5, 48.24], [0.98, 9.78, 45.08], [3.1, 10.95, 43.36], [3.12, 8.57, 41.3], [0.96, 9.75, 39.62], [3.12, 10.92, 37.88], [3.1, 8.55, 36.14], [0.97, 9.69, 34.41], [3.18, 10.86, 32.43], [3.09, 8.47, 30.68], [3.12, 6.29, 62.61], [0.97, 7.45, 60.89], [0.98, 5.03, 58.85], [3.1, 6.18, 57.18], [0.98, 7.36, 55.44], [0.96, 4.99, 53.7], [3.12, 6.16, 52.02], [0.97, 7.34, 49.96], [0.98, 4.94, 48.24], [3.12, 6.22, 45.08], [0.96, 7.39, 43.36], [0.98, 5.0, 41.3], [3.1, 6.18, 39.62], [0.98, 7.36, 37.88], [0.96, 4.99, 36.14], [3.12, 6.09, 34.39], [0.89, 7.28, 32.43], [0.98, 4.85, 30.71], [0.98, 2.72, 62.61], [3.11, 3.88, 60.89], [3.12, 1.47, 58.85], [0.96, 2.62, 57.18], [3.12, 3.79, 55.44], [3.1, 1.42, 53.7], [0.98, 2.59, 52.02], [3.1, 3.78, 49.96], [3.12, 1.37, 48.24], [0.98, 2.65, 45.08], [3.1, 3.82, 43.36], [3.12, 1.44, 41.3], [0.96, 2.62, 39.62], [3.12, 3.79, 37.88], [3.1, 1.42, 36.14], [0.96, 2.51, 34.43], [3.19, 3.68, 32.44], [3.19, 1.24, 30.65]], "relaxed_positions_A": [[2.14, 2.15, 6.56], [4.28, 0.01, 6.51], [0.0, 0.01, 9.5], [2.13, 2.14, 9.47], [2.14, 2.14, 12.48], [0.0, 0.0, 12.48], [0.0, 0.0, 15.51], [2.14, 2.14, 15.51], [2.14, 2.14, 18.53], [0.0, 0.0, 18.53], [0.0, 0.0, 21.56], [2.14, 2.14, 21.56], [2.14, 2.13, 24.58], [4.28, 21.38, 24.61], [0.01, 21.39, 27.62], [2.11, 2.15, 27.53], [2.14, 6.43, 6.56], [4.28, 4.29, 6.51], [0.0, 4.29, 9.5], [2.13, 6.42, 9.47], [2.14, 6.42, 12.48], [0.0, 4.28, 12.48], [0.0, 4.28, 15.51], [2.14, 6.42, 15.51], [2.14, 6.42, 18.53], [0.0, 4.28, 18.53], [0.0, 4.28, 21.56], [2.14, 6.42, 21.56], [2.14, 6.41, 24.58], [4.28, 4.27, 24.58], [4.26, 4.28, 27.55], [2.15, 6.41, 27.52], [2.14, 10.71, 6.56], [4.28, 8.56, 6.51], [0.0, 8.56, 9.5], [2.13, 10.7, 9.47], [2.14, 10.69, 12.48], [4.28, 8.56, 12.48], [4.28, 8.56, 15.51], [2.14, 10.69, 15.51], [2.14, 10.69, 18.53], [4.28, 8.56, 18.53], [4.28, 8.56, 21.56], [2.14, 10.69, 21.56], [2.14, 10.69, 24.58], [4.28, 8.55, 24.58], [0.02, 8.55, 27.55], [2.15, 10.68, 27.52], [2.14, 14.98, 6.56], [4.28, 12.84, 6.51], [0.0, 12.84, 9.5], [2.13, 14.98, 9.47], [2.14, 14.97, 12.48], [0.0, 12.83, 12.48], [0.0, 12.83, 15.51], [2.14, 14.97, 15.51], [2.14, 14.97, 18.53], [0.0, 12.83, 18.53], [0.0, 12.83, 21.56], [2.14, 14.97, 21.56], [2.14, 14.98, 24.58], [4.28, 12.83, 24.58], [4.26, 12.82, 27.55], [2.1, 14.95, 27.52], [2.14, 19.26, 6.56], [4.28, 17.12, 6.51], [0.0, 17.12, 9.5], [2.13, 19.25, 9.47], [2.14, 19.25, 12.48], [0.0, 17.11, 12.48], [0.0, 17.11, 15.51], [2.14, 19.25, 15.51], [2.14, 19.25, 18.53], [0.0, 17.11, 18.53], [0.0, 17.11, 21.56], [2.14, 19.25, 21.56], [2.14, 19.25, 24.59], [4.28, 17.11, 24.61], [0.01, 17.11, 27.62], [2.19, 19.25, 27.53], [3.12, 20.55, 62.65], [0.97, 0.31, 60.93], [0.98, 19.29, 58.89], [3.1, 20.44, 57.22], [0.98, 0.23, 55.47], [0.96, 19.24, 53.74], [3.12, 20.41, 52.06], [0.96, 0.21, 50.0], [0.98, 19.2, 48.28], [3.12, 20.47, 45.12], [0.96, 0.26, 43.39], [0.98, 19.26, 41.34], [3.1, 20.44, 39.66], [0.98, 0.23, 37.92], [0.96, 19.24, 36.18], [3.15, 20.38, 34.53], [0.87, 0.09, 32.48], [0.94, 19.09, 30.62], [0.98, 16.98, 62.65], [3.11, 18.14, 60.93], [3.12, 15.72, 58.89], [0.96, 16.87, 57.22], [3.12, 18.05, 55.47], [3.1, 15.68, 53.74], [0.98, 16.85, 52.06], [3.1, 18.04, 50.0], [3.12, 15.63, 48.28], [0.98, 16.91, 45.12], [3.1, 18.08, 43.39], [3.12, 15.7, 41.34], [0.96, 16.87, 39.66], [3.12, 18.05, 37.92], [3.1, 15.68, 36.18], [0.94, 16.85, 34.53], [3.17, 17.96, 32.43], [3.16, 15.57, 30.64], [3.12, 13.42, 62.65], [0.97, 14.57, 60.93], [0.98, 12.16, 58.89], [3.1, 13.31, 57.22], [0.98, 14.49, 55.47], [0.96, 12.11, 53.74], [3.12, 13.28, 52.06], [0.96, 14.47, 50.0], [0.98, 12.07, 48.28], [3.12, 13.35, 45.12], [0.96, 14.52, 43.39], [0.98, 12.13, 41.34], [3.1, 13.31, 39.66], [0.98, 14.49, 37.92], [0.96, 12.11, 36.18], [3.17, 13.29, 34.48], [0.91, 14.45, 32.47], [0.99, 12.04, 30.73], [0.98, 9.85, 62.65], [3.11, 11.01, 60.93], [3.12, 8.59, 58.89], [0.96, 9.74, 57.22], [3.12, 10.92, 55.47], [3.1, 8.55, 53.74], [0.98, 9.72, 52.06], [3.1, 10.91, 50.0], [3.12, 8.5, 48.28], [0.98, 9.78, 45.12], [3.1, 10.95, 43.39], [3.12, 8.57, 41.34], [0.96, 9.74, 39.66], [3.12, 10.92, 37.92], [3.1, 8.55, 36.18], [0.98, 9.7, 34.45], [3.18, 10.86, 32.46], [3.09, 8.47, 30.72], [3.12, 6.29, 62.65], [0.97, 7.44, 60.93], [0.98, 5.03, 58.89], [3.1, 6.18, 57.22], [0.98, 7.36, 55.47], [0.96, 4.98, 53.74], [3.12, 6.15, 52.06], [0.96, 7.34, 50.0], [0.98, 4.94, 48.28], [3.12, 6.22, 45.12], [0.96, 7.39, 43.39], [0.98, 5.0, 41.34], [3.1, 6.18, 39.66], [0.98, 7.36, 37.92], [0.96, 4.98, 36.18], [3.13, 6.11, 34.44], [0.88, 7.27, 32.48], [1.01, 4.87, 30.73], [0.98, 2.72, 62.65], [3.11, 3.88, 60.93], [3.12, 1.46, 58.89], [0.96, 2.61, 57.22], [3.12, 3.79, 55.47], [3.1, 1.42, 53.74], [0.98, 2.59, 52.06], [3.1, 3.78, 50.0], [3.12, 1.37, 48.28], [0.98, 2.65, 45.12], [3.1, 3.82, 43.39], [3.12, 1.44, 41.34], [0.96, 2.61, 39.66], [3.12, 3.79, 37.92], [3.1, 1.42, 36.18], [0.98, 2.53, 34.47], [3.2, 3.66, 32.46], [3.14, 1.26, 30.67]], "largest_force_eV_per_A": 0.056}, "notes_on_the_results": {"warnings": ["r²SCAN all but closes LaP's gap, so its edges are less sure."]}, "run_times": ["structure search with the learned potential PET-MAD and D3 (188 atoms): 152 s on 16 vCPUs (AMD EPYC).", "r²SCAN+rVV10 potentials and edges of a bulk crystal in our DFT code, 2 runs (2 to 9 atoms): 5 to 9 s each on 16 vCPUs (AMD EPYC).", "HSE06 band edges of a bulk crystal in our DFT code, 2 runs (2 to 9 atoms): 6 to 17 s each on 16 vCPUs (AMD EPYC).", "r²SCAN+rVV10 relaxation of a slab in our DFT code, 3 runs (80 to 188 atoms): 96 to 2,650 s each on 16 vCPUs (Intel Xeon).", "r²SCAN+rVV10 single point of a slab in our DFT code (188 atoms): 674 s on 60 vCPUs (Intel Xeon).", "r²SCAN+rVV10 single point of a slab in our DFT code, 2 runs (80 to 108 atoms): 52 to 516 s each on 16 vCPUs (AMD EPYC, Intel Xeon)."]}